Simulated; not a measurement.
{"subject": "Diffusion of H along the Σ3 (112)[1-10] symmetric tilt boundary of Mo (bcc)", "series": ["Solutes and the host's own atoms diffusing along the Σ3 (112)[1-10] symmetric tilt boundary of Mo (bcc), in which the moving element changes", "Diffusion of H along grain boundaries of Mo (bcc), in which the boundary changes", "Diffusion of H along the Σ3 (112)[1-10] symmetric tilt boundary of metals, in which the host changes"], "method": "Plane-wave PAW r²SCAN, at a cutoff of 510 eV, with no spin–orbit coupling, zero-point energy, tunnelling or entropy. The periodic cell has 120 sites and one defect, 8.9 Å from its images. Its size is fixed, as are the atoms at its second boundary, 12.9 Å away. The perfect crystal's cell has 128 sites, and meshes that are about as dense. A learned potential proposed the defect's forms and the hops between them, some of several atoms at once, within about 4.5 Å of the boundary. An optimiser of ours then relaxed on r²SCAN's forces the forms that might be lowest, and the forms and saddles of the lowest routes, aiming at 0.03 eV/Å, on 6 k-points and with a Gaussian smearing of 0.25 eV. Those runs had no spin. Hops in which atoms pass from site to site in a ring round the cell were left out. Each relaxed hop was traced from end to end, in steps that move no atom by more than about 0.7 Å, so a short one may have no points but its ends and its top. No frequencies were calculated. Each energy is a single point on 30 k-points, with a search for lower electronic states, extrapolated from a smearing of 0.15 eV. There the program solves a few k-points and interpolates to the rest, and the search's trials take a coarser mesh. The other methods are such single points on r²SCAN's deciding structures, on 30 k-points, scaled to their own volume of Mo: PBEsol (480 eV, lengths × 0.9932) and RPBE (480 eV, lengths × 1.008). Lengths, charges and moments are r²SCAN's. A route is a chain of hops that carries H on without end, at least partly along the named direction, and its migration barrier is its highest point over that defect's lowest form. Each activation energy counts from the lowest state in its own cell, so where the boundary binds the mover it can have a higher one than the crystal and still carry more. An activation energy adds the cost of forming that defect from the lowest state of H in the same cell, with the host's atoms taken from or given to the perfect crystal. H was made to travel only as an interstitial.", "known_errors": "In random cases without a gap, a second search, twice as hard and on another potential, changed the easiest direction's value by 0.03 eV on average (2% of the mean value), and by over 0.1 eV in 4 of 32, and the other direction's by 0.02 eV on average (1% of the mean value), and by over 0.1 eV in 3 of 32. In tests, mostly of metals' grain boundaries, a new search in a cell of about twice the area changed the easiest direction's value by 0.15 eV on average (8% of the mean value), and by over 0.1 eV in 7 of 12, and the other direction's by 0.13 eV on average (6% of the mean value), and by over 0.1 eV in 3 of 11. One ordered boundary or interface at 0 K isn't a real one, which is more disordered and has many routes.", "lab_check": "This sort missed its lab check, of activation energies in metals. Differences between guests in one metal were off by 0.41 eV, or 148% of their measured size. Differences between metals' self-diffusion were off by 0.50 eV, or 54% of their measured size. Most guests' measurements are of the triple product, which includes segregation, and were compared with the route's top over the guest in the perfect crystal. The median of three of our higher-energy boundaries stood for a polycrystal. Each was taken in its easiest direction, though a real polycrystal needs the harder ones too.", "clean_boundary": {"method": "r²SCAN", "crystal": "bcc", "sigma": 3, "disorientation_deg": 60.0, "energy_J_m2": 0.627, "excess_volume_A": 0.07, "work_of_separation_J_m2": 5.64, "roomiest_hole_radius_A": 1.95, "roomiest_hole_radius_in_the_bulk_A": 1.76, "repeat_in_coincidence_cells": 1, "found_by": "A search of 3,682 trials on interatomic potentials, ranked by the learned PET-MAD, varied the grains' slide, the boundary's number of atoms and its repeat, at the crystal's composition. r²SCAN relaxed the lowest candidates, and this is the lowest of those that ended soundly, or the simplest that ties with it."}, "in_the_perfect_crystal": [{"defect": "H on a site", "searched": {"PET-MAD": {"starts": 5, "forms": 1}, "r²SCAN": {"forms": 1}}, "forms": [{"form": "A", "H": {"neighbours_A": {"Mo": [1.88, 2.21, 2.23, 2.26, 2.28]}, "next_atom_beyond_those_A": 3.34, "Voronoi_volume_A3": 13.6, "from_the_nearest_Mo_site_A": 1.26, "Bader_charge_e": -0.41}, "over_the_lowest_form_eV": {"r²SCAN": 0.0}}], "lowest_form_over_the_lowest_state_of_H_here_eV": {"r²SCAN": 2.03, "PBEsol": 1.92, "RPBE": 1.8}}, {"defect": "H as an interstitial", "searched": {"PET-MAD": {"starts": 18, "forms": 1, "paths": 12}, "r²SCAN": {"forms": 1, "paths": 2, "further_tops_looked_at": 1}}, "forms": [{"form": "A", "H": {"neighbours_A": {"Mo": [1.83, 1.83, 1.83, 1.83]}, "next_atom_beyond_those_A": 2.85, "Voronoi_volume_A3": 8.8, "Bader_charge_e": -0.56}, "over_the_lowest_form_eV": {"r²SCAN": 0.0}}], "lowest_form_over_the_lowest_state_of_H_here_eV": {"r²SCAN": 0.0, "PBEsol": 0.0, "RPBE": 0.0}, "main_hops": [{"hop": 1, "between_forms": ["A", "A"], "atoms_that_move_A": [["H", 1.11]], "H_at_the_top": {"neighbours_A": {"Mo": [1.77, 1.77, 1.82]}, "next_atom_beyond_those_A": 2.28, "Voronoi_volume_A3": 8.8, "Bader_charge_e": -0.54}, "top_over_its_two_ends_eV": {"r²SCAN": [0.17, 0.17]}, "top_over_the_lowest_form_eV": {"r²SCAN": 0.17}}], "lowest_route_in_any_direction": {"hops_in_a_repeat": 3, "repeat_A": 2.74, "highest_hop": 1, "migration_barrier_eV": {"r²SCAN": 0.17, "PBEsol": 0.16, "RPBE": 0.16}}}], "at_the_boundary": [{"defect": "H on a site", "searched": {"PET-MAD": {"starts": 20, "forms": 4}, "r²SCAN": {"forms": 1}}, "forms": [{"form": "A", "H": {"height_A": 1.65, "neighbours_A": {"Mo": [1.9, 2.08, 2.17, 2.29, 2.44]}, "next_atom_beyond_those_A": 3.12, "Voronoi_volume_A3": 13.4, "from_the_nearest_Mo_site_A": 1.27, "Bader_charge_e": -0.42}, "over_the_lowest_form_eV": {"r²SCAN": 0.0}}], "lowest_form_over_the_lowest_state_of_H_here_eV": {"r²SCAN": 2.21, "PBEsol": 2.2, "RPBE": 2.01}}, {"defect": "H as an interstitial", "searched": {"PET-MAD": {"starts": 62, "forms": 12, "paths": 294}, "r²SCAN": {"forms": 5, "paths": 8, "further_tops_looked_at": 5}}, "forms": [{"form": "A", "H": {"height_A": 0.0, "neighbours_A": {"Mo": [1.96, 1.96, 2.01, 2.01, 2.06, 2.47]}, "next_atom_beyond_those_A": 3.11, "Voronoi_volume_A3": 8.9, "Bader_charge_e": -0.49}, "over_the_lowest_form_eV": {"r²SCAN": 0.0}}, {"form": "B", "H": {"height_A": 0.0, "neighbours_A": {"Mo": [1.85, 1.85, 1.85, 1.88]}, "next_atom_beyond_those_A": 2.91, "Voronoi_volume_A3": 9.3, "Bader_charge_e": -0.55}, "over_the_lowest_form_eV": {"r²SCAN": 0.23}}, {"form": "C", "H": {"height_A": 0.96, "neighbours_A": {"Mo": [1.84, 1.85, 1.85, 1.86]}, "next_atom_beyond_those_A": 2.83, "Voronoi_volume_A3": 9.0, "Bader_charge_e": -0.55}, "over_the_lowest_form_eV": {"r²SCAN": 0.32}}, {"form": "D", "H": {"height_A": 1.27, "neighbours_A": {"Mo": [1.82, 1.84, 1.85, 1.86]}, "next_atom_beyond_those_A": 2.86, "Voronoi_volume_A3": 9.2, "Bader_charge_e": -0.55}, "over_the_lowest_form_eV": {"r²SCAN": 0.35}}, {"form": "E", "H": {"height_A": 1.57, "neighbours_A": {"Mo": [1.82, 1.83, 1.86, 1.87]}, "next_atom_beyond_those_A": 2.82, "Voronoi_volume_A3": 8.9, "Bader_charge_e": -0.55}, "over_the_lowest_form_eV": {"r²SCAN": 0.38}}], "lowest_form_over_the_lowest_state_of_H_here_eV": {"r²SCAN": 0.0, "PBEsol": 0.0, "RPBE": 0.0}, "main_hops": [{"hop": 1, "between_forms": ["A", "B"], "atoms_that_move_A": [["H", 1.64]], "H_at_the_top": {"height_A": 0.0, "neighbours_A": {"Mo": [1.83, 1.83, 1.84]}, "next_atom_beyond_those_A": 2.27, "Voronoi_volume_A3": 9.3, "Bader_charge_e": -0.51}, "top_over_its_two_ends_eV": {"r²SCAN": [0.35, 0.12]}, "top_over_the_lowest_form_eV": {"r²SCAN": 0.35}}, {"hop": 2, "between_forms": ["A", "B"], "atoms_that_move_A": [["H", 1.31]], "H_at_the_top": {"height_A": 0.0, "neighbours_A": {"Mo": [1.83, 1.83, 1.84]}, "next_atom_beyond_those_A": 2.28, "Voronoi_volume_A3": 9.3, "Bader_charge_e": -0.51}, "top_over_its_two_ends_eV": {"r²SCAN": [0.35, 0.12]}, "top_over_the_lowest_form_eV": {"r²SCAN": 0.35}}, {"hop": 3, "between_forms": ["C", "C"], "atoms_that_move_A": [["H", 1.08]], "H_at_the_top": {"height_A": 1.01, "neighbours_A": {"Mo": [1.8, 1.81, 1.84]}, "next_atom_beyond_those_A": 2.28, "Voronoi_volume_A3": 9.0, "Bader_charge_e": -0.54}, "top_over_its_two_ends_eV": {"r²SCAN": [0.13, 0.13]}, "top_over_the_lowest_form_eV": {"r²SCAN": 0.45}}, {"hop": 4, "between_forms": ["B", "C"], "atoms_that_move_A": [["H", 1.14]], "H_at_the_top": {"height_A": 0.53, "neighbours_A": {"Mo": [1.79, 1.8, 1.81]}, "next_atom_beyond_those_A": 2.29, "Voronoi_volume_A3": 9.3, "Bader_charge_e": -0.54}, "top_over_its_two_ends_eV": {"r²SCAN": [0.23, 0.14]}, "top_over_the_lowest_form_eV": {"r²SCAN": 0.46}}, {"hop": 5, "between_forms": ["C", "E"], "atoms_that_move_A": [["H", 1.06]], "H_at_the_top": {"height_A": 1.29, "neighbours_A": {"Mo": [1.8, 1.82, 1.85]}, "next_atom_beyond_those_A": 2.22, "Voronoi_volume_A3": 8.9, "Bader_charge_e": -0.54}, "top_over_its_two_ends_eV": {"r²SCAN": [0.16, 0.1]}, "top_over_the_lowest_form_eV": {"r²SCAN": 0.48}}, {"hop": 6, "between_forms": ["C", "D"], "atoms_that_move_A": [["H", 1.15]], "H_at_the_top": {"height_A": 1.06, "neighbours_A": {"Mo": [1.78, 1.79, 1.84, 2.27, 2.31]}, "next_atom_beyond_those_A": 2.92, "Voronoi_volume_A3": 9.2, "Bader_charge_e": -0.53}, "top_over_its_two_ends_eV": {"r²SCAN": [0.18, 0.15]}, "top_over_the_lowest_form_eV": {"r²SCAN": 0.5}}, {"hop": 7, "between_forms": ["D", "E"], "atoms_that_move_A": [["H", 1.1]], "H_at_the_top": {"height_A": 1.47, "neighbours_A": {"Mo": [1.78, 1.79, 1.8]}, "next_atom_beyond_those_A": 2.29, "Voronoi_volume_A3": 9.1, "Bader_charge_e": -0.54}, "top_over_its_two_ends_eV": {"r²SCAN": [0.16, 0.13]}, "top_over_the_lowest_form_eV": {"r²SCAN": 0.51}}], "lowest_route_along_[1-10]": {"hops_in_a_repeat": 5, "repeat_A": {"[1-10]": 4.46, "[11-1]": 0.0}, "highest_hop": 4, "migration_barrier_eV": {"r²SCAN": 0.46, "PBEsol": 0.48, "RPBE": 0.42}}, "lowest_route_along_[11-1]": {"hops_in_a_repeat": 3, "repeat_A": {"[1-10]": 0.0, "[11-1]": 2.73}, "highest_hop": 7, "migration_barrier_eV": {"r²SCAN": 0.51, "PBEsol": 0.54, "RPBE": 0.48}}}], "result": {"in the perfect crystal": {"carried_in_r²SCAN_by": "H as an interstitial", "activation_energy_eV": {"r²SCAN": 0.17, "PBEsol": 0.16, "RPBE": 0.16}}, "along [1-10]": {"carried_in_r²SCAN_by": "H as an interstitial", "activation_energy_eV": {"r²SCAN": 0.46, "PBEsol": 0.48, "RPBE": 0.42}}, "along [11-1]": {"carried_in_r²SCAN_by": "H as an interstitial", "activation_energy_eV": {"r²SCAN": 0.51, "PBEsol": 0.54, "RPBE": 0.48}}, "segregation_energy_eV_negative_if_bound": {"r²SCAN": -0.56, "PBEsol": -0.59, "RPBE": -0.52}, "easiest_top_over_the_lowest_state_in_the_perfect_crystal_eV": {"r²SCAN": -0.1, "PBEsol": -0.1, "RPBE": -0.1}, "easiest_direction_less_the_perfect_crystal_eV": {"r²SCAN": 0.29, "PBEsol": 0.32, "RPBE": 0.27}, "agreement": "The methods agree on the sign. In r²SCAN, PBEsol and RPBE the activation energy is higher along the boundary. They span 0.05 eV, or 16% of the largest.", "with_the_segregation_energy_counted": {"about": "That difference plus the segregation energy is the change in the activation energy of the flux of H, while it's dilute and in equilibrium with the perfect crystal. A strongly bound one soon fills its sites, and then gains less.", "easiest_direction_less_the_perfect_crystal_eV": {"r²SCAN": -0.27, "PBEsol": -0.26, "RPBE": -0.26}, "agreement": "The methods agree on the sign. In r²SCAN, PBEsol and RPBE that flux has a lower activation energy along the boundary. They span 0.01 eV, or 4% of the largest."}, "log10_rates": {"about": "The common logarithm of (kT/h) exp(−E/kT), per second, with that activation energy as E. The prefactor is assumed, and entropies and correlation are left out, so it may be off by a few powers of ten.", "at_100_C": {"easiest direction": {"r²SCAN": 6.7, "PBEsol": 6.4, "RPBE": 7.2, "spread": 0.8}, "perfect crystal": {"r²SCAN": 10.6, "PBEsol": 10.7, "RPBE": 10.7, "spread": 0.1}}, "at_400_C": {"easiest direction": {"r²SCAN": 9.7, "PBEsol": 9.6, "RPBE": 10.0, "spread": 0.4}, "perfect crystal": {"r²SCAN": 11.9, "PBEsol": 11.9, "RPBE": 11.9, "spread": 0.0}}}}, "structures": {"of": "H as an interstitial, at the boundary, relaxed in r²SCAN", "cell_A": [[8.9117, 0.0, 0.0], [4.4559, 8.186, 0.0], [0.0, 0.0, 25.8702]], "boundary_at_z_A": 12.94, "symbols": "Mo Mo Mo Mo Mo Mo Mo Mo Mo Mo Mo Mo Mo Mo Mo Mo Mo Mo Mo Mo Mo Mo Mo Mo Mo Mo Mo Mo Mo Mo Mo Mo Mo Mo Mo Mo Mo Mo Mo Mo Mo Mo Mo Mo Mo Mo Mo Mo Mo Mo Mo Mo Mo Mo Mo Mo Mo Mo Mo Mo Mo Mo Mo Mo Mo Mo Mo Mo Mo Mo Mo Mo Mo Mo Mo Mo Mo Mo Mo Mo Mo Mo Mo Mo Mo Mo Mo Mo Mo Mo Mo Mo Mo Mo Mo Mo Mo Mo Mo Mo Mo Mo Mo Mo Mo Mo Mo Mo Mo Mo Mo Mo Mo Mo Mo Mo Mo Mo Mo Mo H", "lowest_form_A": [[2.23, 0.47, 0.0], [0.0, 2.27, 1.36], [0.0, 2.27, 24.51], [6.68, 0.47, 0.0], [4.46, 2.27, 1.36], [4.46, 2.27, 24.51], [6.68, 3.2, 0.0], [4.46, 5.0, 1.36], [4.46, 5.0, 24.51], [6.68, 5.92, 0.0], [4.46, 7.73, 1.36], [4.46, 7.73, 24.51], [11.14, 3.2, 0.0], [8.91, 5.0, 1.36], [8.91, 5.0, 24.51], [11.14, 5.92, 0.0], [8.91, 7.73, 1.36], [8.91, 7.73, 24.51], [2.23, 1.37, 2.61], [-0.0, 0.45, 3.9], [2.22, 2.27, 5.18], [-0.0, 1.36, 6.46], [2.22, 0.46, 7.75], [-0.0, 2.28, 9.03], [2.22, 1.36, 10.32], [-0.0, 0.5, 11.54], [2.21, 2.26, 12.94], [-0.0, 0.5, 14.33], [2.22, 1.36, 15.56], [-0.01, 2.28, 16.84], [2.22, 0.45, 18.12], [-0.0, 1.36, 19.41], [2.22, 2.27, 20.7], [-0.0, 0.44, 21.98], [2.23, 1.37, 23.26], [6.68, 1.37, 2.61], [4.45, 0.45, 3.9], [6.68, 2.27, 5.18], [4.45, 1.36, 6.46], [6.68, 0.46, 7.75], [4.45, 2.28, 9.04], [6.68, 1.36, 10.32], [4.45, 0.45, 11.58], [6.68, 2.26, 12.94], [4.44, 0.45, 14.29], [6.68, 1.36, 15.55], [4.45, 2.28, 16.84], [6.68, 0.45, 18.12], [4.45, 1.36, 19.41], [6.68, 2.27, 20.7], [4.45, 0.44, 21.98], [6.68, 1.37, 23.26], [6.68, 4.1, 2.61], [4.45, 3.18, 3.9], [6.68, 5.0, 5.18], [4.45, 4.09, 6.46], [6.68, 3.18, 7.75], [4.45, 5.0, 9.03], [6.68, 4.08, 10.32], [4.45, 3.18, 11.58], [6.68, 4.98, 12.94], [4.45, 3.17, 14.29], [6.68, 4.08, 15.55], [4.45, 5.0, 16.84], [6.68, 3.18, 18.12], [4.45, 4.09, 19.41], [6.68, 5.0, 20.7], [4.45, 3.17, 21.98], [6.68, 4.1, 23.26], [6.68, 6.83, 2.61], [4.45, 5.9, 3.9], [6.68, 7.73, 5.18], [4.45, 6.82, 6.46], [6.68, 5.91, 7.75], [4.45, 7.74, 9.03], [6.68, 6.82, 10.32], [4.45, 5.89, 11.55], [6.68, 7.71, 12.94], [4.45, 5.88, 14.32], [6.68, 6.81, 15.55], [4.45, 7.73, 16.84], [6.68, 5.91, 18.12], [4.45, 6.82, 19.41], [6.68, 7.73, 20.7], [4.45, 5.9, 21.98], [6.68, 6.83, 23.26], [11.14, 4.1, 2.61], [8.91, 3.18, 3.9], [11.14, 5.0, 5.18], [8.91, 4.09, 6.46], [11.14, 3.18, 7.75], [8.91, 5.01, 9.04], [11.13, 4.08, 10.32], [8.9, 3.2, 11.57], [11.12, 4.97, 12.94], [8.9, 3.19, 14.3], [11.13, 4.08, 15.55], [8.91, 5.01, 16.84], [11.13, 3.18, 18.12], [8.91, 4.09, 19.41], [11.14, 5.0, 20.7], [8.91, 3.17, 21.98], [11.14, 4.1, 23.26], [11.14, 6.83, 2.61], [8.91, 5.9, 3.9], [11.14, 7.73, 5.18], [8.91, 6.82, 6.46], [11.14, 5.91, 7.75], [8.91, 7.74, 9.04], [11.13, 6.82, 10.32], [8.9, 5.92, 11.58], [11.12, 7.7, 12.94], [8.9, 5.91, 14.3], [11.13, 6.81, 15.56], [8.91, 7.73, 16.84], [11.13, 5.91, 18.12], [8.91, 6.82, 19.41], [11.14, 7.73, 20.7], [8.91, 5.9, 21.98], [11.14, 6.83, 23.26], [-0.22, -0.86, 12.93]], "top_of_the_easiest_route_A": [[2.23, 0.47, 0.0], [0.0, 2.27, 1.36], [0.0, 2.27, 24.51], [6.68, 0.47, 0.0], [4.46, 2.27, 1.36], [4.46, 2.27, 24.51], [6.68, 3.2, 0.0], [4.46, 5.0, 1.36], [4.46, 5.0, 24.51], [6.68, 5.92, 0.0], [4.46, 7.73, 1.36], [4.46, 7.73, 24.51], [11.14, 3.2, 0.0], [8.91, 5.0, 1.36], [8.91, 5.0, 24.51], [11.14, 5.92, 0.0], [8.91, 7.73, 1.36], [8.91, 7.73, 24.51], [2.23, 1.37, 2.61], [0.0, 0.45, 3.9], [2.23, 2.27, 5.18], [0.0, 1.37, 6.47], [2.23, 0.46, 7.76], [0.01, 2.29, 9.04], [2.24, 1.36, 10.31], [0.0, 0.47, 11.58], [2.28, 2.36, 12.9], [-0.1, 0.4, 14.35], [2.21, 1.35, 15.56], [-0.02, 2.27, 16.84], [2.21, 0.44, 18.11], [-0.01, 1.36, 19.41], [2.22, 2.26, 20.7], [-0.01, 0.44, 21.98], [2.22, 1.37, 23.26], [6.68, 1.37, 2.61], [4.46, 0.45, 3.9], [6.68, 2.27, 5.18], [4.46, 1.37, 6.46], [6.69, 0.46, 7.75], [4.46, 2.29, 9.03], [6.69, 1.36, 10.33], [4.46, 0.46, 11.57], [6.68, 2.25, 12.94], [4.45, 0.45, 14.3], [6.65, 1.35, 15.57], [4.44, 2.27, 16.84], [6.67, 0.44, 18.12], [4.44, 1.36, 19.41], [6.67, 2.26, 20.7], [4.45, 0.44, 21.98], [6.68, 1.37, 23.26], [6.68, 4.1, 2.61], [4.46, 3.18, 3.9], [6.68, 5.0, 5.18], [4.46, 4.1, 6.46], [6.69, 3.19, 7.75], [4.46, 5.02, 9.03], [6.69, 4.09, 10.32], [4.46, 3.2, 11.57], [6.68, 4.96, 12.93], [4.45, 3.18, 14.3], [6.67, 4.08, 15.55], [4.44, 5.0, 16.84], [6.67, 3.18, 18.12], [4.44, 4.08, 19.41], [6.67, 4.99, 20.7], [4.45, 3.17, 21.98], [6.68, 4.1, 23.26], [6.68, 6.83, 2.61], [4.46, 5.91, 3.9], [6.68, 7.73, 5.18], [4.46, 6.83, 6.46], [6.69, 5.92, 7.75], [4.46, 7.75, 9.04], [6.69, 6.82, 10.32], [4.46, 5.93, 11.58], [6.73, 7.63, 12.91], [4.44, 5.9, 14.3], [6.67, 6.8, 15.55], [4.43, 7.72, 16.85], [6.67, 5.9, 18.12], [4.44, 6.81, 19.41], [6.67, 7.72, 20.7], [4.45, 5.9, 21.98], [6.68, 6.82, 23.26], [11.14, 4.1, 2.61], [8.91, 3.18, 3.9], [11.14, 5.0, 5.18], [8.92, 4.1, 6.46], [11.15, 3.19, 7.75], [8.92, 5.02, 9.03], [11.15, 4.1, 10.31], [8.92, 3.21, 11.57], [11.14, 5.02, 12.94], [8.89, 3.18, 14.3], [11.12, 4.08, 15.55], [8.89, 5.0, 16.84], [11.12, 3.17, 18.11], [8.9, 4.08, 19.41], [11.13, 4.99, 20.7], [8.9, 3.17, 21.98], [11.14, 4.1, 23.26], [11.14, 6.83, 2.61], [8.91, 5.91, 3.9], [11.14, 7.73, 5.18], [8.92, 6.83, 6.46], [11.15, 5.92, 7.75], [8.92, 7.74, 9.04], [11.15, 6.83, 10.32], [8.92, 5.92, 11.56], [11.12, 7.73, 12.94], [8.9, 5.9, 14.29], [11.11, 6.8, 15.56], [8.89, 7.72, 16.84], [11.12, 5.9, 18.12], [8.9, 6.81, 19.41], [11.13, 7.72, 20.7], [8.9, 5.9, 21.98], [11.14, 6.82, 23.26], [1.38, 0.91, 13.47]]}, "run_times": ["search for forms and paths on the learned potential PET-MAD, 13 runs (120 to 129 atoms): 2 to 280 s each on 8 vCPUs (AMD EPYC, Intel Xeon).", "search for forms and paths on the learned potential PET-MAD (121 atoms): 1,349 s on 16 vCPUs (AMD EPYC).", "r²SCAN relaxations of forms, paths and saddles in the DFT code, 15 runs (120 to 129 atoms): 92 to 2,944 s each on 8 vCPUs (AMD EPYC, Intel Xeon).", "r²SCAN single point, with a search for lower electronic states, in the DFT code, 14 runs (120 to 121 atoms): 42 to 72 s each on one H100.", "PBEsol stresses of the perfect crystal, for its lattice, in the DFT code (1 atoms): 5 s on 16 vCPUs (AMD EPYC).", "PBEsol single point, with a search for lower electronic states, in the DFT code, 7 runs (120 to 121 atoms): 23 to 48 s each on one H100.", "RPBE stresses of the perfect crystal, for its lattice, in the DFT code (1 atoms): 4 s on 16 vCPUs (AMD EPYC).", "RPBE single point, with a search for lower electronic states, in the DFT code, 7 runs (120 to 121 atoms): 25 to 40 s each on one H100.", "r²SCAN relaxations of forms, paths and saddles in the DFT code, in which at least one calculation stopped for want of memory, 8 runs: 484 to 1,797 s each on 8 vCPUs (AMD EPYC, Intel Xeon).", "r²SCAN relaxations of forms, paths and saddles in the DFT code, 8 runs (121 atoms): 189 to 884 s each on 16 vCPUs (AMD EPYC, Intel Xeon).", "r²SCAN single point, with a search for lower electronic states, in the DFT code, 2 runs (128 atoms): 387 to 476 s each on 16 vCPUs (AMD EPYC).", "PBEsol single point, with a search for lower electronic states, in the DFT code, 3 runs (128 to 129 atoms): 30 to 31 s each on one H200.", "RPBE single point, with a search for lower electronic states, in the DFT code, 3 runs (128 to 129 atoms): 20 to 23 s each on one H200.", "r²SCAN single point, with a search for lower electronic states, in the DFT code, 2 runs (129 atoms): 32 to 33 s each on one H200.", "PBEsol single point, with a search for lower electronic states, in the DFT code (128 atoms): 217 s on 16 vCPUs (AMD EPYC).", "RPBE single point, with a search for lower electronic states, in the DFT code (128 atoms): 160 s on 16 vCPUs (AMD EPYC)."]}